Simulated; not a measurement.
{"material": "P4/nmm WO₃(001) on P-43m Cu₃VS₄(100)", "family": "junctions of semiconductors and insulators", "design": {"substrate": "Cu3VS4", "film": "WO3", "fit": 1}, "method": "One abrupt interface between two stoichiometric slabs in vacuum, at 0 K, with the film strained to the substrate. Indices are on the axes of each space group's standard setting. Each crystal was relaxed beforehand in r²SCAN+rVV10 in VASP. The learned potential PET-MAD ranked its faces and endings, and with D3 chose the arrangement, and but for magnetic metals and some other magnets set the film's thinning and inner displacements and each slab's far face, which DFT holds as they are. r²SCAN+rVV10 in our DFT code (PAW, 480 eV, dipole correction) relaxed up to 6 Å on each side of the interface, and the same atoms of each slab alone, for up to three pairs of endings. The values are those of the pair with the highest work of separation less the cost of its two cuts, which is the potential's less what the bare slabs gain in DFT. That pair's bare substrate is then looked up in a table, made once beforehand, of the slabs that this library's calculations relaxed for the same cut of that face. The lowest in the same cell and on the same k-mesh is taken, unless one on another mesh, or in a smaller cell that tiles this one, is clearly lower. Any with more paired anions is passed over. The table's slab is run as it stands, in this cell and on this k-mesh, and here it's 0.25 J/m² lower than the search's own. So the work of separation, the substrate's bare levels and the dipole are that slab's. The bare film is the search's own, and may not be its lowest. The film is then joined to that slab again, as it is wherever under 0.5 J/m² of work is left. On that build the new cell ends 0.05 J/m² above the first, so the first is reported, with none of its values from that build. The field that carries the joined cell's band edges to the interface is still fitted with the search's own slab. Band edges are those of the unstrained bulk crystals in HSE06, plus any spin–orbit shift, lined up by the atoms' potentials in each slab's middle, and followed to the interface along any field there. The spin–orbit shifts of Cu₃VS₄ and WO₃ are from r²SCAN in VASP.", "check_against_measurements": {"summary": "The valence offsets were compared with published measurements on 103 pairs, whatever face was measured, and the conduction offsets on 40, many of them derived from measured gaps. They were 0.91 and 0.93 eV off (root mean square). Half of the valence offsets were within 0.38 eV, but 19 missed by over 1 eV, and the worst by 3.9 eV. Sorted afterwards, those with a face that is said to be made neutral by a partly filled plane, or with a warning of a field, did no better than predicting no change, and those with a gap of over 6 eV were about 1.2 eV off. The work and the dipole are unchecked. About a fifth of the library was added after this comparison: most of its magnets, ordered alloys and semimetals, every crystal of over 24 atoms, and those with Pr, Nd or a noble gas.", "properties": {"valence offset": {"bar": "missed, with a mean error in a change of 0.92 eV, against a bar of 0.35 and 1.76 for predicting no change", "least_change_taken_as_resolved": "0.95 eV"}, "conduction offset": {"bar": "missed, with a mean error in a change of 0.70 eV, against a bar of 0.35 and 1.42 for predicting no change", "least_change_taken_as_resolved": "0.95 eV"}}}, "warnings": ["Nothing tests how far the two crystals would react in time, or whether this interface could be grown. Other faces, endings or oxygen contents can give very different values."], "caution": "Some of these results are doubtful; see the notes after them.", "substrate": {"formula": "Cu3VS4", "space_group": "P-43m", "lattice_lengths_A": [5.342, 5.342, 5.342], "face": "(100)", "cells_in_the_ending": 2, "outer_planes_before_relaxing": "Cu, S₄ at 1.4 Å, Cu₄V₂ at 2.7 Å", "on_the_relaxed_bare_face": "each element's outermost atom lies at a depth of 0.0 Å for S, 1.2 Å for Cu and 1.3 Å for V", "hse06_gap_eV": 2.0, "r2scan_rvv10_gap_without_spin_orbit_coupling_eV": 1.19, "spin_orbit_coupling_included": true, "bare_ionisation_energy_eV": 6.42, "bare_electron_affinity_eV": 4.42}, "film": {"formula": "WO3", "space_group": "P4/nmm", "lattice_lengths_A": [5.302, 5.302, 3.92], "face": "(001)", "cells_in_the_ending": 1, "outer_planes_before_relaxing": "O, WO₄ at 2.0 Å, W at 2.3 Å (the cut goes through a plane of O₂, and leaves it partly filled, with O)", "on_the_relaxed_bare_face": "each element's outermost atom lies at a depth of 0.0 Å for O and 1.7 Å for W", "note": "The lattice lengths are the unstrained crystal's, and the bare levels the strained film's.", "hse06_gap_eV": 1.66, "r2scan_rvv10_gap_without_spin_orbit_coupling_eV": 0.94, "spin_orbit_coupling_included": true, "bare_ionisation_energy_eV": 8.64, "bare_electron_affinity_eV": 6.97}, "fit": "2 cells of WO₃(001) on 2 of Cu₃VS₄(100), with [1-10] along [011], in 57.1 Å² and 176 atoms; the film is strained by +0.8% and +0.8% in the plane and +0.2% along its normal", "values": {"valence_offset_eV": -1.36, "conduction_offset_eV": -1.69, "work_of_separation_J_per_m2": 0.34, "shortest_distance_across_A": 2.02, "interface_dipole_eV": 0.86, "alignment": "staggered (type II), with the lower conduction edge in WO₃ and the higher valence edge in Cu₃VS₄"}, "standard_errors": {"valence_offset_eV": 0.2, "conduction_offset_eV": 0.2, "interface_dipole_eV": 0.2}, "definitions": {"valence_offset_eV": "The film's valence edge less the substrate's.", "conduction_offset_eV": "The film's conduction edge less the substrate's.", "work_of_separation_J_per_m2": "The energy to part the interface into two relaxed slabs, with the film still strained.", "shortest_distance_across_A": "The shortest distance between an atom of the substrate and one of the film.", "interface_dipole_eV": "How far joining raises the film's levels against the substrate's, from where a common vacuum level puts them.", "standard_errors": "Rough allowances for tied endings, a field in a slab, charge in r²SCAN's bands or a semimetal's gap on the k-mesh. They aren't statistical, and leave out the method's own error."}, "search": ["the learned potential PET-MAD, with D3's dispersion, relaxed 32 placings, and has a work of separation of 0.66 J/m² for this one, against its own bare slabs", "Cu₃VS₄(100) is made neutral by a partly filled outer plane, and ends, before relaxing and in 2 cells of its face, in Cu, S₄ at 1.4 Å, Cu₄V₂ at 2.7 Å", "WO₃ ends, before relaxing and in one cell of its face, in O, WO₄ at 2.0 Å, W at 2.3 Å (the cut goes through a plane of O₂, and leaves it partly filled, with O)"], "other_endings": [], "bonding": "shortest distance across 2.02 Å (O–Cu, the film's atom first); contacts within 1.17 times their covalent radii and 0.7 Å of both atoms' shortest: O–Cu 3.5 per nm² at 2.02–2.16 Å", "structure": {"cell_A": [[5.342, 5.342, 0.0], [-5.342, 5.342, 0.0], [0.0, 0.0, 64.0]], "symbols": "Cu S S S S Cu Cu V Cu Cu V S S S S Cu Cu S S S S Cu Cu V Cu Cu V S S S S Cu Cu S S S S Cu Cu V Cu Cu V S S S S Cu Cu S S S S Cu Cu V Cu Cu V S S S S Cu Cu S S S S Cu Cu V Cu Cu V S S S S Cu O W O O O O W O O W O O O O W O O W O O O O W O O W O O O O W O O W O O O O W O O W O O O O W O O W O O O O W O O W O O O O W O O W O O O O W O O W O O O O W O O W O O O O W O O W O O O O W O", "substrate_atoms": 80, "positions_from_the_learned_potential_A": [[2.66, 2.67, 6.72], [-1.38, 9.3, 7.88], [1.37, 1.37, 7.88], [-1.42, 3.92, 7.85], [1.41, 6.75, 7.85], [0.0, 7.97, 9.15], [2.63, 5.35, 9.15], [-2.67, 8.01, 9.2], [-0.01, 2.7, 9.15], [-2.64, 5.33, 9.15], [2.67, 8.01, 9.09], [1.4, 3.94, 10.44], [-1.41, 6.74, 10.44], [1.4, 9.28, 10.4], [3.94, 6.74, 10.4], [2.67, 2.67, 11.84], [-2.67, 2.67, 11.81], [3.95, 3.95, 13.22], [1.4, 1.4, 13.22], [-1.4, 3.95, 13.22], [1.4, 6.74, 13.22], [-0.0, 8.01, 14.5], [2.67, 5.34, 14.5], [2.67, 2.67, 14.5], [0.0, 2.67, 14.5], [-2.67, 5.34, 14.5], [-2.67, 2.67, 14.5], [1.4, 3.95, 15.77], [-1.4, 6.74, 15.77], [-3.95, 3.95, 15.77], [3.95, 6.74, 15.77], [2.67, 2.67, 17.17], [-2.67, 2.67, 17.17], [3.95, 3.95, 18.56], [1.4, 1.4, 18.56], [-1.4, 3.95, 18.56], [1.4, 6.74, 18.56], [-0.0, 8.01, 19.84], [2.67, 5.34, 19.84], [2.67, 2.67, 19.84], [0.0, 2.67, 19.84], [-2.67, 5.34, 19.84], [-2.67, 2.67, 19.84], [1.4, 3.95, 21.11], [-1.4, 6.74, 21.11], [-3.95, 3.95, 21.11], [3.95, 6.74, 21.11], [2.67, 2.67, 22.51], [-2.67, 2.67, 22.51], [3.95, 3.95, 23.91], [1.4, 1.4, 23.91], [-1.4, 3.95, 23.91], [1.4, 6.74, 23.91], [-0.0, 8.01, 25.18], [2.67, 5.34, 25.18], [2.67, 2.67, 25.18], [0.0, 2.67, 25.18], [-2.67, 5.34, 25.18], [-2.67, 2.67, 25.18], [1.4, 3.95, 26.46], [-1.4, 6.74, 26.46], [-3.95, 3.95, 26.46], [3.95, 6.74, 26.46], [2.68, 2.69, 27.87], [2.67, 8.01, 27.85], [3.95, 3.97, 29.26], [1.4, 1.41, 29.25], [-1.39, 3.94, 29.24], [1.4, 6.74, 29.25], [-0.0, 8.01, 30.51], [2.64, 5.33, 30.56], [-2.66, 8.02, 30.55], [0.02, 2.7, 30.54], [-2.63, 5.36, 30.5], [-2.67, 2.68, 30.51], [1.45, 3.89, 31.82], [-1.41, 6.77, 31.77], [-3.94, 3.96, 31.76], [-1.4, 1.41, 31.79], [-2.47, 2.9, 33.06], [1.56, 1.6, 57.28], [1.58, 1.61, 55.6], [0.2, 8.31, 55.33], [0.19, 0.25, 55.32], [-2.43, 5.58, 55.33], [-2.42, 2.96, 55.34], [4.25, 4.28, 54.93], [1.57, 1.61, 53.25], [4.24, 4.27, 53.22], [1.57, 1.61, 51.5], [0.24, 8.3, 51.24], [0.21, 0.29, 51.24], [-2.46, 5.6, 51.24], [-2.43, 2.93, 51.24], [4.24, 4.28, 50.98], [1.57, 1.61, 49.31], [4.24, 4.28, 49.24], [1.57, 1.61, 47.58], [0.24, 8.3, 47.31], [0.21, 0.29, 47.31], [-2.46, 5.6, 47.31], [-2.43, 2.93, 47.31], [4.24, 4.28, 47.05], [1.57, 1.61, 45.39], [4.24, 4.28, 45.31], [1.57, 1.61, 43.65], [0.24, 8.3, 43.38], [0.21, 0.29, 43.39], [-2.46, 5.6, 43.38], [-2.43, 2.93, 43.38], [4.24, 4.28, 43.12], [1.57, 1.61, 41.46], [4.24, 4.28, 41.38], [1.57, 1.61, 39.72], [0.24, 8.3, 39.45], [0.21, 0.29, 39.46], [-2.46, 5.6, 39.45], [-2.43, 2.93, 39.46], [4.24, 4.28, 39.17], [1.51, 1.57, 37.48], [4.24, 4.28, 37.4], [1.47, 1.6, 35.78], [0.26, 8.24, 35.39], [0.25, 0.29, 35.33], [-2.46, 5.64, 35.41], [-2.5, 2.9, 35.07], [-1.12, 9.51, 35.15], [4.21, 4.22, 33.46], [1.56, 6.95, 57.28], [1.58, 6.95, 55.6], [0.2, 2.96, 55.33], [0.19, 5.59, 55.32], [2.91, 5.58, 55.33], [2.92, 2.96, 55.34], [-1.09, 4.28, 54.93], [1.57, 6.95, 53.25], [-1.1, 4.27, 53.22], [1.57, 6.95, 51.5], [0.24, 2.95, 51.24], [0.21, 5.63, 51.24], [2.88, 5.6, 51.24], [2.91, 2.93, 51.24], [-1.11, 4.28, 50.98], [1.57, 6.95, 49.31], [-1.11, 4.28, 49.24], [1.57, 6.95, 47.58], [0.24, 2.95, 47.31], [0.21, 5.63, 47.31], [2.88, 5.6, 47.31], [2.91, 2.93, 47.31], [-1.11, 4.28, 47.05], [1.57, 6.95, 45.39], [-1.11, 4.28, 45.31], [1.57, 6.95, 43.65], [0.24, 2.95, 43.38], [0.21, 5.63, 43.39], [2.88, 5.6, 43.38], [2.91, 2.93, 43.38], [-1.11, 4.28, 43.12], [1.57, 6.95, 41.46], [-1.11, 4.28, 41.38], [1.57, 6.95, 39.72], [0.24, 2.95, 39.45], [0.21, 5.63, 39.46], [2.88, 5.6, 39.45], [2.91, 2.93, 39.46], [-1.11, 4.27, 39.17], [1.72, 7.07, 37.48], [-1.15, 4.24, 37.39], [1.67, 6.97, 35.77], [0.23, 2.95, 35.44], [0.28, 5.68, 35.44], [2.88, 5.62, 35.41], [2.85, 2.88, 35.38], [-1.04, 4.43, 35.22], [-1.04, 4.36, 33.49]], "relaxed_positions_A": [[2.66, 2.67, 6.72], [-1.38, 9.3, 7.88], [1.37, 1.37, 7.88], [-1.42, 3.92, 7.85], [1.41, 6.75, 7.85], [0.0, 7.97, 9.15], [2.63, 5.35, 9.15], [-2.67, 8.01, 9.2], [-0.01, 2.7, 9.15], [-2.64, 5.33, 9.15], [2.67, 8.01, 9.09], [1.4, 3.94, 10.44], [-1.41, 6.74, 10.44], [1.4, 9.28, 10.4], [3.94, 6.74, 10.4], [2.67, 2.67, 11.84], [-2.67, 2.67, 11.81], [3.95, 3.95, 13.22], [1.4, 1.4, 13.22], [-1.4, 3.95, 13.22], [1.4, 6.74, 13.22], [0.0, 8.01, 14.5], [2.67, 5.34, 14.5], [2.67, 2.67, 14.5], [0.0, 2.67, 14.5], [-2.67, 5.34, 14.5], [-2.67, 2.67, 14.5], [1.4, 3.95, 15.77], [-1.4, 6.74, 15.77], [-3.95, 3.95, 15.77], [3.95, 6.74, 15.77], [2.67, 2.67, 17.17], [-2.67, 2.67, 17.17], [3.95, 3.95, 18.56], [1.4, 1.4, 18.56], [-1.4, 3.95, 18.56], [1.4, 6.74, 18.56], [0.0, 8.01, 19.84], [2.67, 5.34, 19.84], [2.67, 2.67, 19.84], [0.0, 2.67, 19.84], [-2.67, 5.34, 19.84], [-2.67, 2.67, 19.84], [1.4, 3.95, 21.11], [-1.4, 6.74, 21.11], [-3.95, 3.95, 21.11], [3.95, 6.74, 21.11], [2.67, 2.67, 22.51], [-2.67, 2.67, 22.51], [3.95, 3.95, 23.91], [1.4, 1.4, 23.91], [-1.4, 3.95, 23.91], [1.4, 6.74, 23.91], [0.0, 8.01, 25.18], [2.67, 5.34, 25.18], [2.67, 2.67, 25.18], [0.0, 2.67, 25.18], [-2.67, 5.34, 25.18], [-2.67, 2.67, 25.18], [1.4, 3.95, 26.46], [-1.4, 6.74, 26.46], [-3.95, 3.95, 26.46], [3.95, 6.74, 26.46], [2.68, 2.68, 27.86], [2.68, 8.02, 27.84], [3.96, 3.97, 29.25], [1.4, 1.41, 29.26], [-1.39, 3.96, 29.23], [1.4, 6.75, 29.24], [0.0, 8.01, 30.52], [2.66, 5.35, 30.52], [-2.66, 8.03, 30.55], [0.02, 2.73, 30.52], [-2.62, 5.37, 30.52], [-2.66, 2.69, 30.5], [1.43, 3.95, 31.79], [-1.4, 6.79, 31.79], [-3.93, 3.97, 31.77], [-1.38, 1.42, 31.77], [-2.53, 2.82, 33.08], [1.55, 1.58, 57.22], [1.57, 1.59, 55.54], [0.19, 8.28, 55.28], [0.18, 0.23, 55.26], [-2.44, 5.55, 55.27], [-2.43, 2.94, 55.28], [4.24, 4.26, 54.87], [1.56, 1.58, 53.19], [4.23, 4.25, 53.16], [1.56, 1.58, 51.45], [0.23, 8.27, 51.18], [0.2, 0.26, 51.18], [-2.47, 5.57, 51.18], [-2.44, 2.9, 51.18], [4.23, 4.25, 50.92], [1.56, 1.58, 49.26], [4.23, 4.25, 49.18], [1.56, 1.58, 47.52], [0.23, 8.27, 47.25], [0.2, 0.26, 47.26], [-2.47, 5.57, 47.25], [-2.44, 2.9, 47.25], [4.23, 4.25, 46.99], [1.56, 1.58, 45.33], [4.23, 4.25, 45.25], [1.56, 1.58, 43.59], [0.23, 8.27, 43.32], [0.2, 0.26, 43.33], [-2.47, 5.57, 43.32], [-2.44, 2.9, 43.33], [4.23, 4.25, 43.06], [1.56, 1.58, 41.4], [4.23, 4.25, 41.32], [1.56, 1.58, 39.66], [0.23, 8.27, 39.4], [0.2, 0.26, 39.4], [-2.47, 5.57, 39.4], [-2.44, 2.9, 39.4], [4.23, 4.25, 39.13], [1.53, 1.55, 37.48], [4.23, 4.25, 37.38], [1.51, 1.53, 35.76], [0.23, 8.22, 35.39], [0.23, 0.26, 35.34], [-2.47, 5.59, 35.41], [-2.5, 2.86, 35.1], [-1.17, 9.54, 35.1], [4.2, 4.21, 33.42], [1.55, 6.92, 57.22], [1.57, 6.93, 55.54], [0.19, 2.94, 55.28], [0.18, 5.57, 55.26], [2.9, 5.55, 55.27], [2.91, 2.94, 55.28], [-1.1, 4.26, 54.87], [1.56, 6.93, 53.19], [-1.11, 4.25, 53.16], [1.56, 6.92, 51.45], [0.23, 2.93, 51.18], [0.2, 5.6, 51.18], [2.88, 5.57, 51.18], [2.91, 2.9, 51.18], [-1.11, 4.25, 50.92], [1.56, 6.92, 49.26], [-1.11, 4.25, 49.18], [1.56, 6.92, 47.52], [0.23, 2.93, 47.25], [0.2, 5.6, 47.26], [2.88, 5.57, 47.25], [2.91, 2.9, 47.25], [-1.11, 4.25, 46.99], [1.56, 6.92, 45.33], [-1.11, 4.25, 45.25], [1.56, 6.92, 43.59], [0.23, 2.93, 43.32], [0.2, 5.6, 43.33], [2.88, 5.57, 43.32], [2.91, 2.9, 43.33], [-1.11, 4.25, 43.06], [1.56, 6.92, 41.4], [-1.11, 4.25, 41.32], [1.56, 6.92, 39.66], [0.23, 2.93, 39.4], [0.2, 5.6, 39.4], [2.88, 5.57, 39.4], [2.91, 2.9, 39.4], [-1.12, 4.24, 39.13], [1.66, 7.03, 37.47], [-1.15, 4.21, 37.38], [1.59, 6.96, 35.74], [0.23, 2.9, 35.41], [0.27, 5.63, 35.42], [2.85, 5.59, 35.38], [2.84, 2.86, 35.35], [-1.03, 4.33, 35.16], [-1.03, 4.32, 33.45]], "largest_force_eV_per_A": 0.054}, "notes_on_the_results": {"warnings": ["Cu₃VS₄'s bare levels, and so the dipole, are those of its partly filled plane, and may be far from a real surface's. So may the line-up, where the crystals hardly bond.", "WO₃'s bare levels, and so the dipole, are those of its partly filled plane, and may be far from a real surface's. So may the line-up, where the crystals hardly bond.", "In r²SCAN's narrower gaps the two crystals' bands overlap, so charge that passes between them may make the offsets too small.", "Alone, the slab of Cu₃VS₄ has rearranged, moving an atom of Cu by 3.8 Å. Its bare levels are that slab's, and the work is measured against it.", "The comparison with measurements had each search's own bare slabs and joined cell, so it doesn't test a work that is found this way."]}, "run_times": ["structure search with the learned potential PET-MAD and D3 (176 atoms): 911 s on 16 vCPUs (AMD EPYC).", "r²SCAN+rVV10 potentials and edges of a bulk crystal in our DFT code, 2 runs (8 atoms): 8 s each on 16 vCPUs (AMD EPYC, Intel Xeon).", "HSE06 band edges of a bulk crystal in our DFT code, 2 runs (8 atoms): 5 to 13 s each on 16 vCPUs (AMD EPYC).", "r²SCAN+rVV10 relaxation of a slab in our DFT code, 3 runs (80 to 176 atoms): 86 to 863 s each on 16 vCPUs (AMD EPYC, Intel Xeon).", "r²SCAN+rVV10 single point of a slab in our DFT code, 3 runs (80 to 176 atoms): 93 to 575 s each on 16 vCPUs (AMD EPYC, Intel Xeon).", "r²SCAN+rVV10 single point of the table's slab in our DFT code (80 atoms): 148 s on 16 vCPUs (Intel Xeon).", "r²SCAN+rVV10 single point of a slab in our DFT code, 2 runs (176 atoms): 203 to 449 s each on 32 vCPUs (AMD EPYC, Intel Xeon).", "r²SCAN+rVV10 single point of a slab in our DFT code, 2 runs (80 to 96 atoms): 118 to 153 s each on 16 vCPUs (Intel Xeon).", "potentials and band edges of a bulk crystal in our DFT code, in r²SCAN+rVV10, 2 runs (8 atoms): 6 to 7 s each on 16 vCPUs (AMD EPYC, Intel Xeon).", "search of a film's placings with the learned potential PET-MAD and D3 (176 atoms): 160 s on 16 vCPUs (AMD EPYC).", "r²SCAN+rVV10 relaxation of a slab in our DFT code (176 atoms): 395 s on 16 vCPUs (AMD EPYC).", "HSE06 band edges of Cu₃VS₄, at listed points and over the zone, in our DFT code (8 atoms): 15 s on 16 vCPUs (Intel Xeon).", "HSE06 band edges of WO₃, at listed points and over the zone, in our DFT code (8 atoms): 8 s on 16 vCPUs (AMD EPYC)."]}